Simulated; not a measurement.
{"property": "ideal tensile strength", "host": "Os", "host_structure": "hcp", "load": "tension along [1 0 -1 0]", "series": ["Ideal strengths of hcp Os", "The ideal strength of hcp crystals in tension along [1 0 -1 0]"], "definition": "The crystal is stretched along [1 0 -1 0], which is z, with its atoms and the other five stresses relaxed. The x axis is along [-1 2 -1 0]. The ideal strength is the first peak of the true stress against the engineering strain, along a path that keeps the cell's periodicity and the symmetry that the load leaves. It is an upper bound for a crystal with no defects, and real ones usually fail far below it.", "method": "r²SCAN, PBEsol and RPBE each relaxed the crystal and followed its own path, in VASP 6.6.1 (a patched build), in a cell of 2 atoms with 13,122 k-points and Methfessel–Paxton smearing of 0.16 eV. All values are from plane waves to 600 eV and the PAW dataset Os_sv_GW. Stresses were corrected for the basis's Pulay stress. An optimiser of ours relaxed whatever the load's symmetry leaves free, until what was left should change the stress by about 1% or 0.02 GPa, though a point, even the peak, can be some 6% high where the crystal is about to give way. The highest point was then nudged, within that symmetry, and relaxed again more tightly. A fall of under 2% or 0.12 GPa isn't counted as a peak. The peak is the highest calculated point, so its strain can be off by half a step, and its stress can be about 2% low. The runs had no spin, and at the highest stress a start from parallel moments found no lower state. r²SCAN's path was tested near its highest stress, and further back if it was unstable there. The test took the phonons by finite displacements (Phonopy), at the 16 wavevectors of a supercell of 32 atoms with 216 k-points, and long waves in every direction from the elastic constants under that stress. It misses instabilities at other wavevectors, and any that has healed by that strain. Wavevectors are in the conventional cell's reciprocal vectors. There is no spin–orbit coupling, zero-point motion or temperature.", "known_errors": "On the cases calculated so far, the main method missed its check against published measurements, most of them taken from abstracts or at second hand: the limit in tension should be at least the strength of the best whiskers, nanowires and sheets, and was 2.4 times that at the median of 31 axes. But it was over 10% below in 5, mostly fcc metals along [1 1 0], whose measurements are themselves doubtful. Over all, the order was right in 84% of the pairs whose measurements differ by over 30%. In a sample of cases, a finer k-mesh with less smearing moved most peaks by under 1%, but several metals' by up to 7%. Where a curve pauses, the mesh can also decide whether that pause counts as the first peak, and so change the value severalfold. Single points in a second code, our DFT code, on the same structures gave most peak stresses within 2%, and all over 1 GPa within 6%. A metal's first slope is less certain than its peak. ", "peak_stress_GPa": {"r2SCAN": 53.1, "PBEsol": 54.0, "RPBE": 47.6}, "agreement": "The methods span 6.4 GPa, or 12% of their mean size.", "strain_at_the_peak_percent": {"r2SCAN": 17.5, "PBEsol": 17.5, "RPBE": 16.2}, "how_the_path_ends": {"r2SCAN, PBEsol and RPBE": "The stress passes through a smooth peak."}, "earlier_instability": "In r²SCAN the path becomes unstable at about 13.7% strain and 51.8 GPa, which is 98% of its highest stress, by a soft phonon at q = (0.625, -0.25, 0.5). Beyond that the crystal would leave this path. It may fail there, or turn into a less symmetric form that carries more, which wasn't followed.", "peak_stress_over_modulus_under_this_load_r2SCAN": 0.077, "unstrained_crystal": {"space_group": "P6_3/mmc (194)", "conventional_cell_to_which_the_indices_refer": {"r2SCAN": {"a_ang": 2.738, "c_ang": 4.316, "gamma": 120.0}, "PBEsol": {"a_ang": 2.729, "c_ang": 4.308, "gamma": 120.0}, "RPBE": {"a_ang": 2.765, "c_ang": 4.361, "gamma": 120.0}}, "modulus_under_this_load_from_the_elastic_constants_r2SCAN_GPa": 686, "the_same_from_a_parabola_through_the_path's_first_three_points_r2SCAN_GPa": 688, "structure_r2SCAN": {"cell_ang": [[-1.369, 0.0, 2.371], [2.738, 0.0, 0.0], [0.0, 4.316, 0.0]], "atoms_ang": ["Os 1.369 1.079 0.790", "Os 0.000 3.237 1.581"]}}, "path_r2SCAN": {"columns": ["strain_percent", "stress_GPa", "energy_meV_per_atom", "volume_change_percent", "strain_along_x_percent", "strain_along_y_percent", "the_Os–Os_bond_that_stretches_most_ang"], "rows": ["0.0 | 0.0 | 0.0 | 0.0 | 0.0 | 0.0 | 2.738", "1.0 | 6.62 | 2.9 | 0.6 | -0.2 | -0.2 | 2.757", "2.5 | 15.6 | 17.5 | 1.4 | -0.5 | -0.5 | 2.786", "5.0 | 28.3 | 65.2 | 2.9 | -0.9 | -1.1 | 2.835", "7.5 | 38.3 | 136.7 | 4.4 | -1.3 | -1.7 | 2.885", "10.0 | 45.7 | 225.9 | 5.9 | -1.4 | -2.3 | 2.937", "12.5 | 50.6 | 327.1 | 7.3 | -1.7 | -3.0 | 2.988", "15.0 | 53.1 | 435.0 | 8.6 | -1.8 | -3.8 | 3.04", "17.5 | 53.1 | 544.4 | 9.8 | -1.9 | -4.8 | 3.093", "20.0 | 51.3 | 650.9 | 10.9 | -1.9 | -5.8 | 3.146"]}, "tests_of_stability_r2SCAN": {"columns": ["strain_percent", "lowest_phonon", "stiffness_of_the_softest_long_wave_GPa"], "rows": ["10.0 | 1.98 THz at q = (0.5, 0, 0) | 114.4", "12.5 | 1.15 THz at q = (0.625, -0.25, 0.5) | 78.9", "15.0 | 1.45i THz at q = (0.25, -0.5, 0) | 27.6"]}, "path_PBEsol_strain_percent_and_stress_GPa": "0.0 -0.01; 1.0 6.66; 2.5 15.7; 5.0 28.5; 7.5 38.6; 10.0 46.2; 12.5 51.2; 15.0 53.8; 17.5 54.0; 20.0 52.3", "path_RPBE_strain_percent_and_stress_GPa": "0.0 0.02; 1.0 5.98; 2.5 14.1; 5.0 25.5; 7.5 34.4; 10.0 41.0; 12.5 45.3; 15.0 47.4; 16.2 47.6; 17.5 47.4; 20.0 45.8", "at_the_highest_stress_r2SCAN": {"space_group": "Cmcm (63)", "stresses_xx_yy_zz_yz_xz_xy_GPa_tension_positive": [-0.01, -0.05, 53.1, 0.0, 0.0, 0.0], "bonds_in_the_cell_with_their_lengths_unstrained_and_here_ang": ["4 Os–Os: 2.74 to 3.09", "2 Os–Os: 2.68 to 2.75", "2 Os–Os: 2.74 to 2.69", "4 Os–Os: 2.68 to 2.63"], "structure": {"cell_ang": [[-1.343, 0.0, 2.786], [2.686, 0.0, 0.0], [0.0, 4.111, 0.0]], "atoms_ang": ["Os 1.343 1.028 0.916", "Os 0.000 3.083 1.870"]}}, "run_times": ["r²SCAN relaxation of the crystal, in VASP (2 atoms): 495 s on 16 vCPUs (AMD EPYC).", "r²SCAN relaxations along the path, in VASP, 2 runs (2 atoms): 636 to 1,297 s each on 16 vCPUs (AMD EPYC).", "r²SCAN single point at the peak, and a trial of moments, in VASP (2 atoms): 895 s on 16 vCPUs (AMD EPYC).", "r²SCAN phonons and stiffness of the unstrained crystal, in VASP (36 atoms): 4,980 s on 32 vCPUs (Intel Xeon).", "r²SCAN phonons and stiffness of the strained crystal, in VASP, 3 runs (32 atoms): 6,972 to 8,430 s each on 32 vCPUs (AMD EPYC, Intel Xeon).", "PBEsol relaxation of the crystal, in VASP (2 atoms): 101 s on 16 vCPUs (AMD EPYC).", "PBEsol relaxations along the path, in VASP (2 atoms): 881 s on 16 vCPUs (AMD EPYC).", "RPBE relaxation of the crystal, in VASP (2 atoms): 75 s on 16 vCPUs (AMD EPYC).", "RPBE relaxations along the path, in VASP (2 atoms): 866 s on 16 vCPUs (AMD EPYC)."]}